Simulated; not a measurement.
{"material": "R-3m KYS₂(10-14) on Pna2₁ MgSiN₂(010)", "family": "junctions of semiconductors and insulators", "design": {"substrate": "MgSiN2", "film": "KYS2", "fit": 1}, "method": "One abrupt interface between two stoichiometric slabs in vacuum, at 0 K, with the film strained to the substrate. Indices are on the axes of each space group's standard setting. Each crystal was relaxed beforehand in r²SCAN+rVV10 in VASP. The learned potential PET-MAD ranked its faces and endings, and with D3 chose the arrangement, and but for magnetic metals and some other magnets set the film's thinning and inner displacements and each slab's far face, which DFT holds as they are. r²SCAN+rVV10 in our DFT code (PAW, 480 eV, dipole correction) relaxed up to 6 Å on each side of the interface, and the same atoms of each slab alone, for up to three pairs of endings. The values are those of the pair with the highest work of separation less the cost of its two cuts, which is the potential's less what the bare slabs gain in DFT. Band edges are those of the unstrained bulk crystals in HSE06, plus any spin–orbit shift from r²SCAN in VASP, lined up by the atoms' potentials in each slab's middle, and followed to the interface along any field there.", "check_against_measurements": {"summary": "The valence offsets were compared with published measurements on 103 pairs, whatever face was measured, and the conduction offsets on 40, many of them derived from measured gaps. They were 0.91 and 0.93 eV off (root mean square). Half of the valence offsets were within 0.38 eV, but 19 missed by over 1 eV, and the worst by 3.9 eV. Sorted afterwards, those with a face that is said to be made neutral by a partly filled plane, or with a warning of a field, did no better than predicting no change, and those with a gap of over 6 eV were about 1.2 eV off. The work and the dipole are unchecked. About a fifth of the library was added after this comparison: most of its magnets, ordered alloys and semimetals, every crystal of over 24 atoms, and those with Pr, Nd or a noble gas.", "properties": {"valence offset": {"bar": "missed, with a mean error in a change of 0.92 eV, against a bar of 0.35 and 1.76 for predicting no change", "least_change_taken_as_resolved": "0.95 eV"}, "conduction offset": {"bar": "missed, with a mean error in a change of 0.70 eV, against a bar of 0.35 and 1.42 for predicting no change", "least_change_taken_as_resolved": "0.95 eV"}}}, "known_limit": "Our DFT code often warns that a k-mesh, which is shifted off Γ, lacks the crystal's symmetry. For 107 bulk crystals with that warning, the HSE06 gaps were within 0.1 eV of VASP's. Its effect on the slabs is untested.", "warnings": ["Nothing tests how far the two crystals would react in time, or whether this interface could be grown. Other faces, endings or oxygen contents can give very different values."], "substrate": {"formula": "MgSiN2", "space_group": "Pna2_1", "lattice_lengths_A": [5.261, 6.445, 4.974], "face": "(010)", "cells_in_the_ending": 1, "outer_planes_before_relaxing": "MgSiN, N at 0.4 Å, MgSiN at 1.7 Å, N at 2.0 Å", "on_the_relaxed_bare_face": "each element's outermost atom lies at a depth of 0.0 Å for N, 0.2 Å for Mg and 0.5 Å for Si", "hse06_gap_eV": 5.59, "r2scan_rvv10_gap_without_spin_orbit_coupling_eV": 4.77, "spin_orbit_coupling_included": false, "bare_ionisation_energy_eV": 6.52, "bare_electron_affinity_eV": 0.94}, "film": {"formula": "KYS2", "space_group": "R-3m", "lattice_lengths_A": [4.027, 4.027, 21.817], "face": "(10-14)", "cells_in_the_ending": 1, "outer_planes_before_relaxing": "KYS, S at 0.4 Å, KYS at 3.1 Å", "on_the_relaxed_bare_face": "each element's outermost atom lies at a depth of 0.0 Å for K, 0.0 Å for S and 0.4 Å for Y", "note": "The lattice lengths are the unstrained crystal's, and the bare levels the strained film's.", "hse06_gap_eV": 3.25, "r2scan_rvv10_gap_without_spin_orbit_coupling_eV": 2.68, "spin_orbit_coupling_included": true, "bare_ionisation_energy_eV": 5.43, "bare_electron_affinity_eV": 2.18}, "fit": "3 cells of KYS₂(10-14) on 4 of MgSiN₂(010), with [12-3-1] along [001], in 104.7 Å² and 276 atoms; the film is strained by +4.8% and −4.2% in the plane and −0.2% along its normal", "values": {"valence_offset_eV": 0.99, "conduction_offset_eV": -1.35, "work_of_separation_J_per_m2": 0.8, "shortest_distance_across_A": 2.27, "interface_dipole_eV": -0.1, "alignment": "straddling (type I), with the lower conduction edge in KYS₂ and the higher valence edge in KYS₂"}, "standard_errors": {}, "definitions": {"valence_offset_eV": "The film's valence edge less the substrate's.", "conduction_offset_eV": "The film's conduction edge less the substrate's.", "work_of_separation_J_per_m2": "The energy to part the interface into two relaxed slabs, with the film still strained.", "shortest_distance_across_A": "The shortest distance between an atom of the substrate and one of the film.", "interface_dipole_eV": "How far joining raises the film's levels against the substrate's, from where a common vacuum level puts them."}, "search": ["the learned potential PET-MAD, with D3's dispersion, relaxed 64 placings of 2 pairs of endings, and has a work of separation of 0.84 J/m² for this one", "MgSiN₂ ends, before relaxing and in one cell of its face, in MgSiN, N at 0.4 Å, MgSiN at 1.7 Å, N at 2.0 Å", "KYS₂ ends, before relaxing and in one cell of its face, in KYS, S at 0.4 Å, KYS at 3.1 Å"], "other_endings": ["in the same DFT with MgSiN₂ ending in another arrangement of the same planes, which ranks 0.12 J/m² behind: valence offset +0.72 eV, conduction offset −1.61 eV, dipole −0.34 eV and work of separation 0.85 J/m², with a bare ionisation energy of 6.50 eV for MgSiN₂ and S–Si nearest across (its joined cell's furthest atom, of S, moved 0.57 Å)"], "bonding": "shortest distance across 2.27 Å (S–Si, the film's atom first); contacts within 1.17 times their covalent radii and 0.7 Å of both atoms' shortest: S–Si 1.0 per nm² at 2.27 Å, Y–N 2.9 per nm² at 2.33–2.63 Å, S–Mg 2.9 per nm² at 2.43–2.69 Å, K–N 2.9 per nm² at 2.91–3.20 Å, K–Mg 1.9 per nm² at 3.00–3.19 Å, Y–Si 1.0 per nm² at 3.08 Å, K–Si 1.9 per nm² at 3.22–3.59 Å", "structure": {"cell_A": [[-9.948, 0.0, 0.0], [-4.974, -10.522, 0.0], [0.0, 0.0, 51.2]], "symbols": "N Si Mg N N Mg Si N N Si Mg N N Mg Si N N Si Mg N N Mg Si N N Si Mg N N Mg Si N N Si Mg N N Mg Si N N Si Mg N N Mg Si N N Si Mg N N Mg Si N N Si Mg N N Mg Si N N Si Mg N N Mg Si N N Si Mg N N Mg Si N N Si Mg N N Mg Si N N Si Mg N N Mg Si N N Si Mg N N Mg Si N N Si Mg N N Mg Si N N Si Mg N N Mg Si N N Si Mg N N Mg Si N N Si Mg N N Mg Si N N Si Mg N N Mg Si N N Si Mg N N Mg Si N N Si Mg N N Mg Si N N Si Mg N N Mg Si N N Si Mg N N Mg Si N N Si Mg N N Mg Si N N Si Mg N N Mg Si N S K Y S S K Y S S K Y S S K Y S S K Y S S K Y S S K Y S S K Y S S K Y S S K Y S S K Y S S K Y S S K Y S S K Y S S K Y S S K Y S S K Y S S K Y S S K Y S S K Y S S K Y S", "substrate_atoms": 192, "positions_from_the_learned_potential_A": [[-7.05, -3.16, 6.53], [-7.6, -4.61, 7.02], [-5.03, -3.09, 6.68], [-9.23, -4.99, 6.92], [-6.75, -0.27, 8.15], [-7.47, -2.15, 8.26], [-5.02, -0.38, 8.32], [-9.57, -2.06, 8.5], [-9.57, -4.69, 9.74], [-5.04, -2.99, 9.92], [-7.46, -4.81, 9.98], [-6.77, -2.88, 10.11], [-9.25, -2.37, 11.35], [-4.98, -0.44, 11.52], [-7.53, -2.26, 11.54], [-7.08, -0.57, 11.73], [-7.08, -3.2, 12.95], [-7.53, -4.89, 13.15], [-4.98, -3.07, 13.16], [-9.25, -5.0, 13.34], [-6.77, -0.26, 14.57], [-7.46, -2.19, 14.75], [-5.04, -0.37, 14.76], [-9.57, -2.06, 14.96], [-9.57, -4.69, 16.18], [-5.04, -3.0, 16.37], [-7.46, -4.82, 16.39], [-6.77, -2.89, 16.56], [-9.25, -2.37, 17.79], [-4.98, -0.44, 17.97], [-7.53, -2.26, 17.99], [-7.08, -0.57, 18.18], [-7.08, -3.2, 19.4], [-7.52, -4.9, 19.59], [-4.98, -3.09, 19.6], [-9.24, -5.01, 19.78], [-6.79, -0.21, 21.06], [-7.5, -2.14, 21.07], [-5.06, -0.32, 21.24], [-9.6, -2.02, 21.31], [-9.55, -4.65, 22.58], [-5.06, -3.08, 22.71], [-7.43, -4.88, 22.85], [-6.79, -2.96, 22.83], [-9.28, -2.31, 24.08], [-5.02, -0.62, 24.39], [-7.66, -2.08, 23.94], [-7.05, -0.73, 24.65], [-2.08, -3.16, 6.53], [-2.63, -4.61, 7.02], [-10.01, -3.09, 6.68], [-4.25, -4.99, 6.92], [-1.77, -0.27, 8.15], [-2.5, -2.15, 8.26], [-9.99, -0.38, 8.32], [-4.6, -2.06, 8.5], [-4.59, -4.69, 9.74], [-10.02, -2.99, 9.92], [-2.48, -4.81, 9.98], [-1.79, -2.88, 10.11], [-4.28, -2.37, 11.35], [-9.95, -0.44, 11.52], [-2.55, -2.26, 11.54], [-2.1, -0.57, 11.73], [-2.1, -3.2, 12.95], [-2.55, -4.89, 13.15], [-9.95, -3.07, 13.16], [-4.28, -5.0, 13.34], [-1.79, -0.26, 14.57], [-2.49, -2.19, 14.75], [-10.01, -0.37, 14.76], [-4.59, -2.06, 14.96], [-4.59, -4.69, 16.18], [-10.01, -3.0, 16.37], [-2.49, -4.82, 16.39], [-1.79, -2.89, 16.56], [-4.28, -2.37, 17.79], [-9.95, -0.44, 17.97], [-2.55, -2.26, 17.99], [-2.1, -0.57, 18.18], [-2.1, -3.2, 19.4], [-2.55, -4.9, 19.59], [-9.96, -3.09, 19.57], [-4.27, -5.04, 19.78], [-1.81, -0.18, 21.05], [-2.5, -2.11, 21.07], [-10.03, -0.33, 21.23], [-4.6, -2.03, 21.38], [-4.57, -4.72, 22.57], [-10.01, -2.99, 22.69], [-2.47, -4.79, 22.77], [-1.79, -2.9, 22.87], [-4.32, -2.56, 24.16], [-0.34, -0.55, 24.5], [-2.77, -2.05, 23.92], [-2.42, -0.59, 24.54], [-7.05, -8.42, 6.53], [-7.6, -9.87, 7.02], [-5.03, -8.35, 6.68], [-9.23, -10.25, 6.92], [-6.75, -5.53, 8.15], [-7.47, -7.41, 8.26], [-5.02, -5.64, 8.32], [-9.57, -7.32, 8.5], [-9.57, -9.95, 9.74], [-5.04, -8.26, 9.92], [-7.46, -10.07, 9.98], [-6.77, -8.14, 10.11], [-9.25, -7.63, 11.35], [-4.98, -5.7, 11.52], [-7.53, -7.52, 11.54], [-7.08, -5.83, 11.73], [-7.08, -8.46, 12.95], [-7.53, -10.15, 13.15], [-4.98, -8.33, 13.16], [-9.25, -10.26, 13.34], [-6.77, -5.52, 14.57], [-7.46, -7.45, 14.75], [-5.04, -5.63, 14.76], [-9.57, -7.32, 14.96], [-9.57, -9.95, 16.18], [-5.04, -8.26, 16.37], [-7.46, -10.08, 16.39], [-6.77, -8.15, 16.56], [-9.25, -7.63, 17.79], [-4.98, -5.7, 17.97], [-7.53, -7.52, 17.99], [-7.08, -5.83, 18.18], [-7.08, -8.46, 19.4], [-7.53, -10.13, 19.59], [-4.98, -8.32, 19.62], [-9.26, -10.25, 19.8], [-6.76, -5.56, 21.0], [-7.44, -7.48, 21.23], [-5.03, -5.68, 21.2], [-9.55, -7.32, 21.41], [-9.6, -9.9, 22.68], [-5.03, -8.27, 22.93], [-7.53, -9.95, 22.89], [-6.74, -8.09, 23.19], [-9.2, -7.37, 24.24], [-4.75, -5.58, 24.52], [-7.51, -7.21, 24.5], [-6.86, -5.63, 24.66], [-12.03, -8.42, 6.53], [-12.57, -9.87, 7.02], [-10.01, -8.35, 6.68], [-14.2, -10.25, 6.92], [-11.72, -5.53, 8.15], [-12.45, -7.41, 8.26], [-9.99, -5.64, 8.32], [-4.6, -7.32, 8.5], [-14.54, -9.95, 9.74], [-10.02, -8.26, 9.92], [-12.43, -10.07, 9.98], [-11.74, -8.14, 10.11], [-4.28, -7.63, 11.35], [-9.95, -5.7, 11.52], [-12.5, -7.52, 11.54], [-12.05, -5.83, 11.73], [-12.05, -8.46, 12.95], [-12.5, -10.15, 13.15], [-9.95, -8.33, 13.16], [-14.23, -10.26, 13.34], [-11.74, -5.52, 14.57], [-12.44, -7.45, 14.75], [-10.01, -5.63, 14.76], [-4.59, -7.32, 14.96], [-14.54, -9.95, 16.18], [-10.01, -8.26, 16.37], [-12.44, -10.08, 16.39], [-11.74, -8.15, 16.56], [-4.28, -7.63, 17.79], [-9.95, -5.7, 17.97], [-12.5, -7.52, 17.99], [-12.05, -5.83, 18.18], [-12.05, -8.46, 19.4], [-12.5, -10.14, 19.6], [-9.94, -8.32, 19.61], [-14.23, -10.24, 19.8], [-11.72, -5.54, 20.99], [-12.41, -7.48, 21.18], [-9.99, -5.64, 21.2], [-4.58, -7.36, 21.48], [-14.59, -9.97, 22.71], [-9.95, -8.17, 22.9], [-12.48, -10.03, 22.97], [-11.7, -8.16, 23.05], [-4.19, -7.69, 24.37], [-9.94, -5.4, 24.51], [-12.52, -7.22, 24.15], [-12.03, -5.71, 24.56], [-3.02, -1.11, 44.67], [-6.39, -8.92, 44.66], [-12.11, -7.13, 44.31], [-13.07, -9.69, 44.36], [-5.62, -0.16, 41.66], [-2.38, -0.96, 41.61], [-13.22, -9.75, 41.61], [-5.84, -8.78, 41.45], [-13.22, -9.75, 38.83], [-11.68, -7.04, 38.66], [-5.87, -8.79, 38.66], [-1.84, -0.82, 38.5], [-9.23, -1.75, 35.9], [-12.65, -9.55, 35.73], [-1.87, -0.79, 35.73], [-11.1, -6.84, 35.57], [-1.91, -0.75, 32.96], [-5.34, -8.56, 32.8], [-11.14, -6.81, 32.8], [-12.08, -9.36, 32.63], [-9.49, -10.34, 30.05], [-1.22, -0.62, 29.9], [-12.07, -9.36, 29.88], [-4.72, -8.4, 29.66], [-11.97, -9.31, 27.17], [-10.49, -6.86, 27.06], [-4.56, -8.37, 26.87], [-0.38, -0.39, 26.92], [-11.31, -4.62, 44.67], [-9.71, -1.9, 44.66], [-5.48, -0.11, 44.31], [-6.44, -2.68, 44.36], [-3.97, -3.67, 41.66], [-10.67, -4.47, 41.61], [-6.58, -2.73, 41.61], [-9.15, -1.77, 41.45], [-6.59, -2.74, 38.83], [-5.04, -0.02, 38.66], [-9.19, -1.78, 38.66], [-10.13, -4.33, 38.5], [-7.57, -5.25, 35.9], [-6.02, -2.54, 35.73], [-10.16, -4.3, 35.73], [-9.44, -10.35, 35.57], [-10.2, -4.26, 32.96], [-8.65, -1.55, 32.8], [-9.48, -10.32, 32.8], [-5.44, -2.35, 32.63], [-2.89, -3.3, 30.01], [-9.64, -4.08, 29.85], [-5.5, -2.4, 29.87], [-8.02, -1.38, 29.7], [-5.51, -2.52, 27.16], [-8.48, -10.5, 27.13], [-7.85, -1.31, 26.89], [-9.23, -4.13, 26.76], [-9.65, -8.13, 44.67], [-8.05, -5.41, 44.66], [-3.82, -3.62, 44.31], [-4.78, -6.19, 44.36], [-12.26, -7.18, 41.66], [-9.01, -7.97, 41.61], [-4.93, -6.24, 41.61], [-7.49, -5.28, 41.45], [-4.93, -6.24, 38.83], [-3.39, -3.53, 38.66], [-7.53, -5.29, 38.66], [-8.47, -7.83, 38.5], [-5.91, -8.76, 35.9], [-4.36, -6.05, 35.73], [-8.51, -7.8, 35.73], [-2.81, -3.34, 35.57], [-8.54, -7.77, 32.96], [-6.99, -5.06, 32.8], [-2.85, -3.31, 32.8], [-3.79, -5.85, 32.63], [-11.2, -6.79, 30.05], [-7.95, -7.66, 29.86], [-3.88, -5.85, 29.86], [-6.49, -4.95, 29.76], [-4.1, -5.76, 27.11], [-2.32, -3.36, 26.82], [-6.75, -5.03, 26.9], [-7.26, -7.81, 26.66]], "relaxed_positions_A": [[-7.05, -3.16, 6.53], [-7.6, -4.61, 7.02], [-5.03, -3.09, 6.68], [-9.23, -4.99, 6.92], [-6.75, -0.27, 8.15], [-7.47, -2.15, 8.26], [-5.02, -0.38, 8.32], [-9.57, -2.06, 8.5], [-9.57, -4.69, 9.74], [-5.04, -2.99, 9.92], [-7.46, -4.81, 9.98], [-6.77, -2.88, 10.11], [-9.25, -2.37, 11.35], [-4.98, -0.44, 11.52], [-7.53, -2.26, 11.54], [-7.08, -0.57, 11.73], [-7.08, -3.2, 12.95], [-7.53, -4.89, 13.15], [-4.98, -3.07, 13.16], [-9.25, -5.0, 13.34], [-6.77, -0.26, 14.57], [-7.46, -2.19, 14.75], [-5.04, -0.37, 14.76], [-9.57, -2.06, 14.96], [-9.57, -4.69, 16.18], [-5.04, -3.0, 16.37], [-7.46, -4.82, 16.39], [-6.77, -2.89, 16.56], [-9.25, -2.37, 17.79], [-4.98, -0.44, 17.97], [-7.53, -2.26, 17.99], [-7.08, -0.57, 18.18], [-7.08, -3.2, 19.4], [-7.52, -4.91, 19.6], [-4.98, -3.09, 19.6], [-9.25, -5.01, 19.78], [-6.79, -0.21, 21.06], [-7.5, -2.15, 21.09], [-5.05, -0.32, 21.25], [-9.6, -2.03, 21.32], [-9.55, -4.66, 22.59], [-5.05, -3.08, 22.73], [-7.43, -4.88, 22.87], [-6.78, -2.96, 22.84], [-9.28, -2.29, 24.08], [-5.01, -0.6, 24.42], [-7.64, -2.08, 23.97], [-7.04, -0.73, 24.67], [-2.08, -3.16, 6.53], [-2.63, -4.61, 7.02], [-10.01, -3.09, 6.68], [-4.25, -4.99, 6.92], [-1.77, -0.27, 8.15], [-2.5, -2.15, 8.26], [-9.99, -0.38, 8.32], [-4.6, -2.06, 8.5], [-4.59, -4.69, 9.74], [-10.02, -2.99, 9.92], [-2.48, -4.81, 9.98], [-1.79, -2.88, 10.11], [-4.28, -2.37, 11.35], [-9.95, -0.44, 11.52], [-2.55, -2.26, 11.54], [-2.1, -0.57, 11.73], [-2.1, -3.2, 12.95], [-2.55, -4.89, 13.15], [-9.95, -3.07, 13.16], [-4.28, -5.0, 13.34], [-1.79, -0.26, 14.57], [-2.49, -2.19, 14.75], [-10.01, -0.37, 14.76], [-4.59, -2.06, 14.96], [-4.59, -4.69, 16.18], [-10.01, -3.0, 16.37], [-2.49, -4.82, 16.39], [-1.79, -2.89, 16.56], [-4.28, -2.37, 17.79], [-9.95, -0.44, 17.97], [-2.55, -2.26, 17.99], [-2.1, -0.57, 18.18], [-2.1, -3.2, 19.4], [-2.55, -4.9, 19.59], [-9.96, -3.09, 19.58], [-4.28, -5.04, 19.79], [-1.81, -0.18, 21.05], [-2.49, -2.12, 21.09], [-10.03, -0.33, 21.24], [-4.59, -2.03, 21.39], [-4.56, -4.73, 22.58], [-10.01, -2.99, 22.71], [-2.47, -4.8, 22.78], [-1.79, -2.91, 22.89], [-4.33, -2.54, 24.17], [-0.33, -0.54, 24.52], [-2.77, -2.05, 23.94], [-2.4, -0.58, 24.54], [-7.05, -8.42, 6.53], [-7.6, -9.87, 7.02], [-5.03, -8.35, 6.68], [-9.23, -10.25, 6.92], [-6.75, -5.53, 8.15], [-7.47, -7.41, 8.26], [-5.02, -5.64, 8.32], [-9.57, -7.32, 8.5], [-9.57, -9.95, 9.74], [-5.04, -8.26, 9.92], [-7.46, -10.07, 9.98], [-6.77, -8.14, 10.11], [-9.25, -7.63, 11.35], [-4.98, -5.7, 11.52], [-7.53, -7.52, 11.54], [-7.08, -5.83, 11.73], [-7.08, -8.46, 12.95], [-7.53, -10.15, 13.15], [-4.98, -8.33, 13.16], [-9.25, -10.26, 13.34], [-6.77, -5.52, 14.57], [-7.46, -7.45, 14.75], [-5.04, -5.63, 14.76], [-9.57, -7.32, 14.96], [-9.57, -9.95, 16.18], [-5.04, -8.26, 16.37], [-7.46, -10.08, 16.39], [-6.77, -8.15, 16.56], [-9.25, -7.63, 17.79], [-4.98, -5.7, 17.97], [-7.53, -7.52, 17.99], [-7.08, -5.83, 18.18], [-7.08, -8.46, 19.4], [-7.53, -10.13, 19.6], [-4.97, -8.32, 19.63], [-9.26, -10.25, 19.8], [-6.76, -5.56, 21.01], [-7.44, -7.48, 21.25], [-5.03, -5.68, 21.21], [-9.55, -7.32, 21.41], [-9.59, -9.9, 22.68], [-5.03, -8.28, 22.94], [-7.52, -9.95, 22.9], [-6.73, -8.09, 23.2], [-9.2, -7.38, 24.24], [-4.73, -5.58, 24.55], [-7.51, -7.21, 24.52], [-6.84, -5.64, 24.68], [-12.03, -8.42, 6.53], [-12.57, -9.87, 7.02], [-10.01, -8.35, 6.68], [-14.2, -10.25, 6.92], [-11.72, -5.53, 8.15], [-12.45, -7.41, 8.26], [-9.99, -5.64, 8.32], [-4.6, -7.32, 8.5], [-14.54, -9.95, 9.74], [-10.02, -8.26, 9.92], [-12.43, -10.07, 9.98], [-11.74, -8.14, 10.11], [-4.28, -7.63, 11.35], [-9.95, -5.7, 11.52], [-12.5, -7.52, 11.54], [-12.05, -5.83, 11.73], [-12.05, -8.46, 12.95], [-12.5, -10.15, 13.15], [-9.95, -8.33, 13.16], [-14.23, -10.26, 13.34], [-11.74, -5.52, 14.57], [-12.44, -7.45, 14.75], [-10.01, -5.63, 14.76], [-4.59, -7.32, 14.96], [-14.54, -9.95, 16.18], [-10.01, -8.26, 16.37], [-12.44, -10.08, 16.39], [-11.74, -8.15, 16.56], [-4.28, -7.63, 17.79], [-9.95, -5.7, 17.97], [-12.5, -7.52, 17.99], [-12.05, -5.83, 18.18], [-12.05, -8.46, 19.4], [-12.5, -10.14, 19.61], [-9.94, -8.32, 19.62], [-14.23, -10.24, 19.8], [-11.72, -5.55, 21.0], [-12.4, -7.49, 21.2], [-9.99, -5.64, 21.21], [-4.58, -7.36, 21.49], [-14.59, -9.97, 22.71], [-9.94, -8.18, 22.91], [-12.47, -10.04, 22.98], [-11.69, -8.17, 23.06], [-4.19, -7.69, 24.39], [-9.95, -5.42, 24.52], [-12.52, -7.24, 24.18], [-12.03, -5.72, 24.56], [-3.01, -1.1, 44.71], [-6.38, -8.91, 44.69], [-12.11, -7.11, 44.34], [-13.06, -9.68, 44.39], [-5.62, -0.15, 41.69], [-2.37, -0.94, 41.64], [-13.21, -9.73, 41.64], [-5.83, -8.77, 41.48], [-13.22, -9.74, 38.86], [-11.67, -7.02, 38.69], [-5.87, -8.78, 38.69], [-1.83, -0.81, 38.53], [-9.22, -1.73, 35.93], [-12.64, -9.54, 35.76], [-1.87, -0.78, 35.76], [-11.09, -6.83, 35.6], [-1.9, -0.74, 32.99], [-5.33, -8.55, 32.83], [-11.13, -6.8, 32.83], [-12.07, -9.35, 32.66], [-9.49, -10.34, 30.07], [-1.21, -0.63, 29.93], [-12.07, -9.35, 29.92], [-4.71, -8.4, 29.68], [-11.98, -9.29, 27.18], [-10.47, -6.85, 27.11], [-4.56, -8.36, 26.9], [-0.37, -0.39, 26.94], [-11.3, -4.61, 44.71], [-9.7, -1.89, 44.69], [-5.47, -0.1, 44.34], [-6.43, -2.67, 44.39], [-3.96, -3.66, 41.69], [-10.66, -4.45, 41.64], [-6.58, -2.72, 41.64], [-9.14, -1.76, 41.48], [-6.59, -2.72, 38.86], [-5.04, -0.01, 38.69], [-9.18, -1.77, 38.69], [-10.12, -4.31, 38.53], [-7.56, -5.24, 35.93], [-6.01, -2.53, 35.76], [-10.16, -4.28, 35.76], [-9.44, -10.34, 35.6], [-10.19, -4.25, 32.99], [-8.65, -1.54, 32.83], [-9.47, -10.31, 32.83], [-5.44, -2.33, 32.66], [-2.89, -3.3, 30.03], [-9.64, -4.07, 29.87], [-5.5, -2.39, 29.91], [-8.01, -1.37, 29.72], [-5.5, -2.52, 27.19], [-8.48, -10.52, 27.17], [-7.84, -1.29, 26.93], [-9.21, -4.11, 26.75], [-9.64, -8.12, 44.71], [-8.04, -5.4, 44.69], [-3.82, -3.61, 44.34], [-4.77, -6.17, 44.39], [-12.25, -7.16, 41.69], [-9.0, -7.96, 41.64], [-4.92, -6.23, 41.64], [-7.49, -5.26, 41.48], [-4.93, -6.23, 38.86], [-3.38, -3.52, 38.69], [-7.52, -5.27, 38.69], [-8.46, -7.82, 38.53], [-5.9, -8.75, 35.93], [-4.35, -6.03, 35.76], [-8.5, -7.79, 35.76], [-2.8, -3.32, 35.6], [-8.54, -7.76, 32.99], [-6.99, -5.04, 32.83], [-2.84, -3.29, 32.83], [-3.78, -5.84, 32.66], [-11.2, -6.77, 30.08], [-7.95, -7.65, 29.9], [-3.88, -5.84, 29.9], [-6.49, -4.95, 29.78], [-4.09, -5.77, 27.14], [-2.31, -3.36, 26.85], [-6.75, -5.03, 26.92], [-7.27, -7.81, 26.69]], "largest_force_eV_per_A": 0.066}, "run_times": ["structure search with the learned potential PET-MAD and D3 (276 atoms): 1,068 s on 16 vCPUs (AMD EPYC).", "r²SCAN+rVV10 potentials and edges of a bulk crystal in our DFT code, 2 runs (4 to 16 atoms): 6 to 8 s each on 16 vCPUs (AMD EPYC, Intel Xeon).", "HSE06 band edges of a bulk crystal in our DFT code, 2 runs (4 to 16 atoms): 9 to 16 s each on 16 vCPUs (AMD EPYC).", "r²SCAN+rVV10 relaxation of a slab in our DFT code, 5 runs (84 to 276 atoms): 76 to 1,126 s each on 16 vCPUs (Intel Xeon).", "r²SCAN+rVV10 single point of a slab in our DFT code, 5 runs (84 to 276 atoms): 59 to 353 s each on 16 vCPUs (Intel Xeon)."]}